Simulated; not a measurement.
{"series": "On amorphous HfOF₂, one Hf atom takes one NH₃ after another", "what_changes": "their number", "about": "These values are gathered from the members' own records, and the series may have further members that aren't given here. A pair of members is compared in the methods that have both. The methods disagree on it if two put it in opposite orders, each by more than any stated margin, and it's otherwise too close to tell if one is within that margin. Signs are counted likewise. A percentage is null where the mean size is within the margin. Agreement between methods doesn't show that they're right.", "quantities": [{"quantity": "the energy to take up the last ligand, in eV", "methods_and_checks": ["A model of a step in thermal atomic layer etching. Materials and reagents are varied systematically, so this pair needn't be a known or workable etch. Each value is the energy of its equation's right side less the left, so a large positive one is a very unfavourable step. What isn't in square brackets is a gas. Each gas is the one written molecule, though some would condense or form dimers, as those of Al and Ga do strongly. Plane-wave PAW DFT, with no zero-point terms. Learned potentials proposed the structures, r²SCAN+rVV10 converged them, and any other method is a single point on those. RPBE has no dispersion term, so can put a state that dispersion binds, as it does a large adsorbed molecule, far too high. This sort of step hasn't been checked against measurements on surfaces. With two or more ligands on the atom, one search alone can miss a far lower form. "], "members": [{"member": "1", "note": "[surface] + NH₃ → [Hf with 1 NH₃]. It starts from a rebuilt surface, 0.24 eV below the prepared one in r²SCAN+rVV10, in which the Hf atom has moved 2.1 Å and has 6 F and 1 O as neighbours. With 1 NH₃, 1 of the surface's own F has gone to a new site, and that state's energy includes this, on which the methods can differ much. Its own record lists a doubt.", "r²SCAN+rVV10": -1.38, "HSE06-D3(BJ)": -1.39, "rev-vdW-DF2": -1.35, "ωB97M-V": -1.35}, {"member": "2", "note": "[Hf with 1 NH₃] + NH₃ → [Hf with 2 NH₃]. It starts from a rebuilt surface, 0.24 eV below the prepared one in r²SCAN+rVV10, in which the Hf atom has moved 2.1 Å and has 6 F and 1 O as neighbours. With 1 NH₃, 1 of the surface's own F has gone to a new site, and that state's energy includes this, on which the methods can differ much. With 2 NH₃, 1 of the surface's own F has gone to a new site, and that state's energy includes this, on which the methods can differ much. By a learned potential, the surface with 2 NH₃ on its Hf atom is metastable by about 0.5 eV. Its own record lists a doubt.", "r²SCAN+rVV10": -1.31, "HSE06-D3(BJ)": -1.21, "rev-vdW-DF2": -1.16, "ωB97M-V": -1.29}]}, {"quantity": "the energy for the atom to leave with its ligands, in eV", "methods_and_checks": ["A model of a step in thermal atomic layer etching. Materials and reagents are varied systematically, so this pair needn't be a known or workable etch. Each value is the energy of its equation's right side less the left, so a large positive one is a very unfavourable step. What isn't in square brackets is a gas. Each gas is the one written molecule, though some would condense or form dimers, as those of Al and Ga do strongly. Plane-wave PAW DFT, with no zero-point terms. Learned potentials proposed the structures, r²SCAN+rVV10 converged them, and any other method is a single point on those. RPBE has no dispersion term, so can put a state that dispersion binds, as it does a large adsorbed molecule, far too high. This sort of step hasn't been checked against measurements on surfaces. With two or more ligands on the atom, one search alone can miss a far lower form. "], "members": [{"member": "1", "note": "[Hf with 1 NH₃] → [vacancy] + HfF₄(NH₃). It starts from a rebuilt surface, 0.24 eV below the prepared one in r²SCAN+rVV10, in which the Hf atom has moved 2.1 Å and has 6 F and 1 O as neighbours. With 1 NH₃, 1 of the surface's own F has gone to a new site, and that state's energy includes this, on which the methods can differ much. Its own record lists a doubt.", "r²SCAN+rVV10": 3.45, "HSE06-D3(BJ)": 2.97, "rev-vdW-DF2": 2.61, "ωB97M-V": 3.53}, {"member": "2", "note": "[Hf with 2 NH₃] → [vacancy] + HfF₄(NH₃)₂. It starts from a rebuilt surface, 0.24 eV below the prepared one in r²SCAN+rVV10, in which the Hf atom has moved 2.1 Å and has 6 F and 1 O as neighbours. With 2 NH₃, 1 of the surface's own F has gone to a new site, and that state's energy includes this, on which the methods can differ much. By a learned potential, the surface with 2 NH₃ on its Hf atom is metastable by about 0.5 eV. Its own record lists a doubt.", "r²SCAN+rVV10": 3.84, "HSE06-D3(BJ)": 3.35, "rev-vdW-DF2": 2.98, "RPBE": 0.77, "ωB97M-V": 3.9}]}, {"quantity": "the energy of the whole removal from this site, in eV", "methods_and_checks": ["A model of a step in thermal atomic layer etching. Materials and reagents are varied systematically, so this pair needn't be a known or workable etch. Each value is the energy of its equation's right side less the left, so a large positive one is a very unfavourable step. What isn't in square brackets is a gas. Each gas is the one written molecule, though some would condense or form dimers, as those of Al and Ga do strongly. Plane-wave PAW DFT, with no zero-point terms. Learned potentials proposed the structures, r²SCAN+rVV10 converged them, and any other method is a single point on those. RPBE has no dispersion term, so can put a state that dispersion binds, as it does a large adsorbed molecule, far too high. This sort of step hasn't been checked against measurements on surfaces. With two or more ligands on the atom, one search alone can miss a far lower form. "], "members": [{"member": "1", "note": "[surface] + NH₃ → [vacancy] + HfF₄(NH₃). It starts from a rebuilt surface, 0.24 eV below the prepared one in r²SCAN+rVV10, in which the Hf atom has moved 2.1 Å and has 6 F and 1 O as neighbours. Its own record lists a doubt.", "r²SCAN+rVV10": 2.07, "HSE06-D3(BJ)": 1.59, "rev-vdW-DF2": 1.26, "ωB97M-V": 2.17}, {"member": "2", "note": "[surface] + 2 NH₃ → [vacancy] + HfF₄(NH₃)₂. It starts from a rebuilt surface, 0.24 eV below the prepared one in r²SCAN+rVV10, in which the Hf atom has moved 2.1 Å and has 6 F and 1 O as neighbours. Its own record lists a doubt.", "r²SCAN+rVV10": 1.15, "HSE06-D3(BJ)": 0.75, "rev-vdW-DF2": 0.47, "ωB97M-V": 1.26}]}]}